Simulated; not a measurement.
{"material": "Cmc2₁ BaZnF₄(010) on Fddd Ag₂SO₄(011)", "family": "junctions of semiconductors and insulators", "design": {"substrate": "Ag2SO4", "film": "BaZnF4", "fit": 1}, "method": "One abrupt interface between two stoichiometric slabs in vacuum, at 0 K, with the film strained to the substrate. Indices are on the axes of each space group's standard setting. Each crystal was relaxed beforehand in r²SCAN+rVV10 in VASP. The learned potential PET-MAD ranked its faces and endings, and with D3 chose the arrangement, and but for magnetic metals and some other magnets set the film's thinning and inner displacements and each slab's far face, which DFT holds as they are. r²SCAN+rVV10 in our DFT code (PAW, 480 eV, dipole correction) relaxed up to 6 Å on each side of the interface, and the same atoms of each slab alone, for up to three pairs of endings. The values are those of the pair with the highest work of separation less the cost of its two cuts, which is the potential's less what the bare slabs gain in DFT. Band edges are those of the unstrained bulk crystals in HSE06, plus any spin–orbit shift from r²SCAN in VASP, lined up by the atoms' potentials in each slab's middle, and followed to the interface along any field there.", "check_against_measurements": {"summary": "The valence offsets were compared with published measurements on 103 pairs, whatever face was measured, and the conduction offsets on 40, many of them derived from measured gaps. They were 0.91 and 0.93 eV off (root mean square). Half of the valence offsets were within 0.38 eV, but 19 missed by over 1 eV, and the worst by 3.9 eV. Sorted afterwards, those with a face that is said to be made neutral by a partly filled plane, or with a warning of a field, did no better than predicting no change, and those with a gap of over 6 eV were about 1.2 eV off. The work and the dipole are unchecked. About a fifth of the library was added after this comparison: most of its magnets, ordered alloys and semimetals, every crystal of over 24 atoms, and those with Pr, Nd or a noble gas.", "properties": {"valence offset": {"bar": "missed, with a mean error in a change of 0.92 eV, against a bar of 0.35 and 1.76 for predicting no change", "least_change_taken_as_resolved": "0.95 eV"}, "conduction offset": {"bar": "missed, with a mean error in a change of 0.70 eV, against a bar of 0.35 and 1.42 for predicting no change", "least_change_taken_as_resolved": "0.95 eV"}}}, "known_limit": "Our DFT code often warns that a k-mesh, which is shifted off Γ, lacks the crystal's symmetry. For 107 bulk crystals with that warning, the HSE06 gaps were within 0.1 eV of VASP's. Its effect on the slabs is untested.", "warnings": ["Nothing tests how far the two crystals would react in time, or whether this interface could be grown. Other faces, endings or oxygen contents can give very different values."], "substrate": {"formula": "Ag2SO4", "space_group": "Fddd", "lattice_lengths_A": [5.774, 10.155, 12.617], "face": "(011)", "cells_in_the_ending": 1, "outer_planes_before_relaxing": "Ag₂O₂, S₂O₄ at 1.4 Å, Ag₂O₂ at 2.8 Å", "on_the_relaxed_bare_face": "each element's outermost atom lies at a depth of 0.0 Å for O, 0.4 Å for Ag and 1.2 Å for S", "hse06_gap_eV": 3.16, "r2scan_rvv10_gap_without_spin_orbit_coupling_eV": 1.77, "spin_orbit_coupling_included": true, "bare_ionisation_energy_eV": 7.05, "bare_electron_affinity_eV": 3.88}, "film": {"formula": "BaZnF4", "space_group": "Cmc2_1", "lattice_lengths_A": [4.213, 14.326, 5.765], "face": "(010)", "cells_in_the_ending": 1, "outer_planes_before_relaxing": "F, F at 0.4 Å, Ba at 0.8 Å, ZnF at 1.7 Å", "on_the_relaxed_bare_face": "each element's outermost atom lies at a depth of 0.0 Å for F, 0.9 Å for Ba and 1.4 Å for Zn", "note": "The lattice lengths are the unstrained crystal's, and the bare levels the strained film's.", "hse06_gap_eV": 7.17, "r2scan_rvv10_gap_without_spin_orbit_coupling_eV": 5.39, "spin_orbit_coupling_included": true, "bare_ionisation_energy_eV": 9.26, "bare_electron_affinity_eV": 2.09}, "fit": "2 cells of BaZnF₄(010) on 1 of Ag₂SO₄(011), with [001] along [100], in 46.8 Å² and 142 atoms; the film is strained by +0.2% and −3.9% in the plane and +2.2% along its normal", "values": {"valence_offset_eV": -2.64, "conduction_offset_eV": 1.36, "work_of_separation_J_per_m2": 0.64, "shortest_distance_across_A": 2.39, "interface_dipole_eV": -0.43, "alignment": "straddling (type I), with the lower conduction edge in Ag₂SO₄ and the higher valence edge in Ag₂SO₄"}, "standard_errors": {}, "definitions": {"valence_offset_eV": "The film's valence edge less the substrate's.", "conduction_offset_eV": "The film's conduction edge less the substrate's.", "work_of_separation_J_per_m2": "The energy to part the interface into two relaxed slabs, with the film still strained.", "shortest_distance_across_A": "The shortest distance between an atom of the substrate and one of the film.", "interface_dipole_eV": "How far joining raises the film's levels against the substrate's, from where a common vacuum level puts them."}, "search": ["the learned potential PET-MAD, with D3's dispersion, relaxed 32 placings, and has a work of separation of 0.65 J/m² for this one", "Ag₂SO₄ ends, before relaxing and in one cell of its face, in Ag₂O₂, S₂O₄ at 1.4 Å, Ag₂O₂ at 2.8 Å", "BaZnF₄ ends, before relaxing and in one cell of its face, in F, F at 0.4 Å, Ba at 0.8 Å, ZnF at 1.7 Å"], "other_endings": [], "bonding": "shortest distance across 2.39 Å (F–Ag, the film's atom first); contacts within 1.17 times their covalent radii and 0.7 Å of both atoms' shortest: Ba–O 4.3 per nm² at 2.72–2.74 Å", "structure": {"cell_A": [[5.774, 0.0, 0.0], [0.0, 8.098, 0.0], [0.0, 0.0, 53.76]], "symbols": "Ag Ag O O O O S S O O O O Ag Ag Ag Ag O O O O S S O O O O Ag Ag Ag Ag O O O O S S O O O O Ag Ag Ag Ag O O O O S S O O O O Ag Ag Ag Ag O O O O S S O O O O Ag Ag F F Ba Zn F F F F Zn Ba F F F F Ba Zn F F F F Zn Ba F F F F Ba Zn F F F F Zn Ba F F F F Ba Zn F F F F Zn Ba F F F F Ba Zn F F F F Zn Ba F F F F Ba Zn F F F F Zn Ba F F", "substrate_atoms": 70, "positions_from_the_learned_potential_A": [[1.54, 1.27, 7.01], [5.65, 5.32, 7.0], [3.51, 0.46, 6.64], [3.68, 4.51, 6.63], [1.92, 5.9, 7.58], [5.27, 1.86, 7.58], [4.42, 0.64, 7.78], [2.78, 4.69, 7.78], [5.3, 7.56, 7.93], [1.9, 3.51, 7.94], [3.56, 4.87, 9.05], [3.64, 0.82, 9.05], [5.6, 3.49, 9.3], [1.59, 7.54, 9.3], [4.36, 6.72, 10.3], [2.85, 2.67, 10.3], [0.59, 5.38, 10.6], [0.85, 1.33, 10.6], [4.93, 2.67, 11.67], [2.29, 6.72, 11.67], [1.44, 5.5, 11.81], [5.77, 1.45, 11.81], [2.29, 4.29, 11.95], [4.93, 0.24, 11.95], [0.84, 1.58, 13.02], [0.6, 5.63, 13.02], [2.89, 0.3, 13.24], [4.33, 4.35, 13.24], [1.44, 3.47, 14.33], [5.77, 7.52, 14.33], [3.49, 2.19, 14.55], [3.73, 6.24, 14.55], [2.04, 7.58, 15.63], [5.17, 3.53, 15.63], [4.33, 2.32, 15.77], [2.89, 6.37, 15.77], [5.17, 1.11, 15.9], [2.04, 5.15, 15.9], [3.73, 6.49, 16.98], [3.49, 2.44, 16.98], [5.77, 5.21, 17.2], [1.44, 1.16, 17.2], [4.33, 0.29, 18.29], [2.89, 4.34, 18.29], [0.6, 7.11, 18.51], [0.84, 3.06, 18.51], [4.93, 4.4, 19.58], [2.29, 0.35, 19.58], [1.44, 7.23, 19.72], [5.77, 3.18, 19.72], [2.29, 6.02, 19.86], [4.93, 1.97, 19.86], [0.86, 3.32, 20.93], [0.6, 7.35, 20.94], [2.89, 2.09, 21.13], [4.27, 6.22, 21.14], [1.55, 5.21, 22.36], [0.17, 1.22, 22.3], [3.51, 3.94, 22.51], [3.82, 0.13, 22.47], [2.1, 1.31, 23.71], [5.2, 5.43, 23.39], [4.42, 4.18, 23.67], [3.04, 0.17, 23.75], [5.35, 3.04, 23.79], [2.28, 7.0, 23.89], [3.96, 0.35, 24.89], [3.64, 4.36, 24.9], [0.19, 7.46, 24.56], [1.55, 3.35, 24.94], [2.72, 2.5, 47.13], [5.63, 2.5, 46.74], [1.32, 4.53, 46.19], [4.03, 2.5, 45.66], [3.99, 4.53, 45.4], [2.21, 2.5, 44.57], [5.02, 2.5, 43.89], [1.02, 4.53, 43.17], [1.06, 2.5, 42.96], [4.16, 4.53, 42.12], [2.6, 2.51, 41.75], [5.67, 2.49, 41.34], [2.78, 0.47, 39.86], [5.48, 4.53, 39.46], [1.27, 2.5, 39.09], [3.96, 4.52, 38.23], [3.91, 2.5, 38.06], [2.08, 4.51, 37.37], [4.97, 0.47, 36.52], [1.02, 2.49, 35.83], [1.07, 0.47, 35.66], [4.16, 2.5, 34.8], [2.6, 4.53, 34.43], [5.67, 4.52, 34.02], [2.78, 2.5, 32.54], [5.48, 2.51, 32.14], [1.27, 4.53, 31.77], [3.95, 2.51, 30.93], [3.91, 4.53, 30.73], [2.12, 2.5, 29.99], [5.03, 2.51, 29.26], [1.05, 0.48, 28.46], [1.08, 2.5, 28.28], [4.13, 0.49, 27.63], [2.64, 2.51, 27.08], [5.66, 2.53, 26.7], [2.72, 6.55, 47.13], [5.63, 6.55, 46.74], [1.32, 0.48, 46.19], [4.03, 6.55, 45.66], [3.99, 0.48, 45.4], [2.21, 6.55, 44.57], [5.02, 6.55, 43.89], [1.02, 0.48, 43.17], [1.06, 6.55, 42.96], [4.16, 0.48, 42.12], [2.6, 6.56, 41.75], [5.67, 6.54, 41.34], [2.78, 4.52, 39.86], [5.48, 0.49, 39.46], [1.27, 6.55, 39.09], [3.96, 0.47, 38.23], [3.91, 6.55, 38.06], [2.08, 0.47, 37.37], [4.97, 4.52, 36.52], [1.02, 6.54, 35.83], [1.07, 4.52, 35.66], [4.16, 6.55, 34.8], [2.6, 0.49, 34.43], [5.67, 0.47, 34.02], [2.78, 6.54, 32.54], [5.48, 6.56, 32.14], [1.27, 0.48, 31.77], [3.95, 6.55, 30.93], [3.91, 0.48, 30.72], [2.11, 6.56, 30.01], [5.06, 6.55, 29.27], [1.08, 4.53, 28.44], [1.1, 6.55, 28.27], [4.15, 4.53, 27.61], [2.67, 6.57, 27.15], [5.61, 6.54, 26.72]], "relaxed_positions_A": [[1.54, 1.27, 7.01], [5.65, 5.32, 7.0], [3.51, 0.46, 6.64], [3.68, 4.51, 6.63], [1.92, 5.9, 7.58], [5.27, 1.86, 7.58], [4.42, 0.64, 7.78], [2.78, 4.69, 7.78], [5.3, 7.56, 7.93], [1.9, 3.51, 7.94], [3.56, 4.87, 9.05], [3.64, 0.82, 9.05], [5.6, 3.49, 9.3], [1.59, 7.54, 9.3], [4.36, 6.72, 10.3], [2.85, 2.67, 10.3], [0.59, 5.38, 10.6], [0.85, 1.33, 10.6], [4.93, 2.67, 11.67], [2.29, 6.72, 11.67], [1.44, 5.5, 11.81], [5.77, 1.45, 11.81], [2.29, 4.29, 11.95], [4.93, 0.24, 11.95], [0.84, 1.58, 13.02], [0.6, 5.63, 13.02], [2.89, 0.3, 13.24], [4.33, 4.35, 13.24], [1.44, 3.47, 14.33], [5.77, 7.52, 14.33], [3.49, 2.19, 14.55], [3.73, 6.24, 14.55], [2.04, 7.58, 15.63], [5.17, 3.53, 15.63], [4.33, 2.32, 15.77], [2.89, 6.37, 15.77], [5.17, 1.11, 15.9], [2.04, 5.15, 15.9], [3.73, 6.49, 16.98], [3.49, 2.44, 16.98], [5.77, 5.21, 17.2], [1.44, 1.16, 17.2], [4.33, 0.29, 18.29], [2.89, 4.34, 18.29], [0.6, 7.11, 18.51], [0.84, 3.06, 18.51], [4.93, 4.4, 19.58], [2.29, 0.35, 19.58], [1.44, 7.23, 19.72], [5.77, 3.18, 19.72], [2.29, 6.02, 19.86], [4.93, 1.97, 19.86], [0.85, 3.31, 20.93], [0.6, 7.35, 20.94], [2.89, 2.06, 21.13], [4.28, 6.17, 21.14], [1.54, 5.22, 22.3], [0.18, 1.2, 22.26], [3.49, 3.88, 22.51], [3.81, 0.08, 22.45], [2.1, 1.26, 23.71], [5.18, 5.37, 23.38], [4.41, 4.12, 23.65], [3.05, 0.11, 23.73], [5.35, 2.98, 23.78], [2.3, 6.94, 23.87], [3.98, 0.28, 24.87], [3.63, 4.29, 24.9], [0.2, 7.39, 24.51], [1.54, 3.33, 24.91], [2.72, 2.51, 47.11], [5.63, 2.51, 46.73], [1.31, 4.54, 46.17], [4.02, 2.51, 45.64], [3.98, 4.54, 45.39], [2.21, 2.51, 44.55], [5.01, 2.51, 43.87], [1.02, 4.54, 43.15], [1.06, 2.51, 42.94], [4.15, 4.54, 42.1], [2.59, 2.52, 41.73], [5.67, 2.5, 41.32], [2.78, 0.48, 39.85], [5.47, 4.55, 39.44], [1.26, 2.51, 39.07], [3.95, 4.53, 38.21], [3.9, 2.51, 38.04], [2.07, 4.53, 37.35], [4.96, 0.48, 36.5], [1.01, 2.51, 35.81], [1.06, 0.48, 35.64], [4.15, 2.51, 34.78], [2.59, 4.55, 34.41], [5.67, 4.53, 34.0], [2.78, 2.51, 32.53], [5.47, 2.52, 32.12], [1.26, 4.54, 31.73], [3.94, 2.52, 30.91], [3.9, 4.54, 30.72], [2.1, 2.51, 29.99], [5.02, 2.52, 29.24], [1.04, 0.49, 28.45], [1.08, 2.51, 28.27], [4.15, 0.51, 27.58], [2.64, 2.52, 27.09], [5.67, 2.55, 26.69], [2.72, 6.56, 47.11], [5.63, 6.56, 46.73], [1.31, 0.49, 46.17], [4.02, 6.56, 45.64], [3.98, 0.49, 45.39], [2.21, 6.56, 44.55], [5.01, 6.56, 43.87], [1.02, 0.49, 43.15], [1.06, 6.56, 42.94], [4.15, 0.49, 42.1], [2.59, 6.57, 41.73], [5.67, 6.55, 41.32], [2.78, 4.53, 39.85], [5.47, 0.5, 39.44], [1.26, 6.56, 39.07], [3.95, 0.48, 38.21], [3.9, 6.56, 38.04], [2.07, 0.48, 37.35], [4.96, 4.53, 36.5], [1.01, 6.55, 35.81], [1.06, 4.53, 35.64], [4.15, 6.56, 34.78], [2.59, 0.5, 34.41], [5.67, 0.48, 34.0], [2.78, 6.56, 32.53], [5.47, 6.57, 32.12], [1.26, 0.49, 31.74], [3.94, 6.57, 30.9], [3.91, 0.49, 30.72], [2.09, 6.57, 30.01], [5.04, 6.57, 29.25], [1.06, 4.54, 28.46], [1.09, 6.56, 28.27], [4.15, 4.55, 27.58], [2.67, 6.58, 27.16], [5.63, 6.54, 26.72]], "largest_force_eV_per_A": 0.059}, "run_times": ["structure search with the learned potential PET-MAD and D3 (142 atoms): 379 s on 16 vCPUs (AMD EPYC).", "r²SCAN+rVV10 potentials and edges of a bulk crystal in our DFT code, 2 runs (12 to 14 atoms): 6 to 7 s each on 16 vCPUs (AMD EPYC).", "HSE06 band edges of a bulk crystal in our DFT code, 2 runs (12 to 14 atoms): 24 to 31 s each on 16 vCPUs (AMD EPYC, Intel Xeon).", "r²SCAN+rVV10 relaxation of a slab in our DFT code, 3 runs (70 to 142 atoms): 32 to 420 s each on 16 vCPUs (AMD EPYC, Intel Xeon).", "r²SCAN+rVV10 single point of a slab in our DFT code, 3 runs (70 to 142 atoms): 43 to 170 s each on 16 vCPUs (AMD EPYC, Intel Xeon)."]}